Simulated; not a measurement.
{"material": "C2/m ZnV₂O₆(001) on Pmmn CrSBr(001)", "family": "junctions of semiconductors and insulators", "design": {"substrate": "CrSBr", "film": "ZnV2O6", "fit": 1}, "method": "One abrupt interface between two stoichiometric slabs in vacuum, at 0 K, with the film strained to the substrate. Indices are on the axes of each space group's standard setting. Each crystal was relaxed beforehand in r²SCAN+rVV10 in VASP. The learned potential PET-MAD ranked its faces and endings, and with D3 chose the arrangement, and but for magnetic metals and some other magnets set the film's thinning and inner displacements and each slab's far face, which DFT holds as they are. r²SCAN+rVV10 in our DFT code (PAW, 480 eV, dipole correction) relaxed up to 6 Å on each side of the interface, and the same atoms of each slab alone, for up to three pairs of endings. The values are those of the pair with the highest work of separation less the cost of its two cuts, which is the potential's less what the bare slabs gain in DFT. Band edges are those of the unstrained bulk crystals in HSE06, plus any spin–orbit shift from r²SCAN in VASP, lined up by the atoms' potentials in each slab's middle, and followed to the interface along any field there.", "check_against_measurements": {"summary": "The valence offsets were compared with published measurements on 103 pairs, whatever face was measured, and the conduction offsets on 40, many of them derived from measured gaps. They were 0.91 and 0.93 eV off (root mean square). Half of the valence offsets were within 0.38 eV, but 19 missed by over 1 eV, and the worst by 3.9 eV. Sorted afterwards, those with a face that is said to be made neutral by a partly filled plane, or with a warning of a field, did no better than predicting no change, and those with a gap of over 6 eV were about 1.2 eV off. The work and the dipole are unchecked. About a fifth of the library was added after this comparison: most of its magnets, ordered alloys and semimetals, every crystal of over 24 atoms, and those with Pr, Nd or a noble gas.", "properties": {"valence offset": {"bar": "missed, with a mean error in a change of 0.92 eV, against a bar of 0.35 and 1.76 for predicting no change", "least_change_taken_as_resolved": "0.95 eV"}, "conduction offset": {"bar": "missed, with a mean error in a change of 0.70 eV, against a bar of 0.35 and 1.42 for predicting no change", "least_change_taken_as_resolved": "0.95 eV"}}}, "known_limit": "Our DFT code often warns that a k-mesh, which is shifted off Γ, lacks the crystal's symmetry. For 107 bulk crystals with that warning, the HSE06 gaps were within 0.1 eV of VASP's. Its effect on the slabs is untested.", "warnings": ["HSE06 can miss a magnet's gap by over 1 eV. It makes those of iron(III)'s and chromium(III)'s oxides too wide, and those of manganese(II)'s compounds too narrow.", "Nothing tests how far the two crystals would react in time, or whether this interface could be grown. Other faces, endings or oxygen contents can give very different values."], "substrate": {"formula": "CrSBr", "space_group": "Pmmn", "lattice_lengths_A": [3.525, 4.746, 7.974], "face": "(001)", "cells_in_the_ending": 1, "outer_planes_before_relaxing": "Br, Cr at 1.8 Å, S at 2.2 Å", "on_the_relaxed_bare_face": "each element's outermost atom lies at a depth of 0.0 Å for Br, 1.8 Å for Cr and 2.2 Å for S", "hse06_gap_eV": 1.73, "r2scan_rvv10_gap_without_spin_orbit_coupling_eV": 0.89, "spin_orbit_coupling_included": true, "bare_ionisation_energy_eV": 6.88, "bare_electron_affinity_eV": 5.14}, "film": {"formula": "ZnV2O6", "space_group": "C2/m", "lattice_lengths_A": [9.21, 3.495, 6.505], "face": "(001)", "cells_in_the_ending": 1, "outer_planes_before_relaxing": "O, V at 0.5 Å, O at 0.9 Å, O at 2.0 Å", "on_the_relaxed_bare_face": "each element's outermost atom lies at a depth of 0.0 Å for O, 0.6 Å for V and 2.7 Å for Zn", "note": "The lattice lengths are the unstrained crystal's, and the bare levels the strained film's.", "hse06_gap_eV": 3.58, "r2scan_rvv10_gap_without_spin_orbit_coupling_eV": 2.41, "spin_orbit_coupling_included": true, "bare_ionisation_energy_eV": 7.66, "bare_electron_affinity_eV": 4.08}, "fit": "2 cells of ZnV₂O₆(001) on 2 of CrSBr(001), with [010] along [100], in 33.5 Å² and 108 atoms; the film is strained by +3.1% and +0.9% in the plane and −1.6% along its normal", "values": {"valence_offset_eV": -0.64, "conduction_offset_eV": 1.21, "work_of_separation_J_per_m2": 0.27, "shortest_distance_across_A": 3.23, "interface_dipole_eV": 0.15, "alignment": "straddling (type I), with the lower conduction edge in CrSBr and the higher valence edge in CrSBr"}, "standard_errors": {}, "definitions": {"valence_offset_eV": "The film's valence edge less the substrate's.", "conduction_offset_eV": "The film's conduction edge less the substrate's.", "work_of_separation_J_per_m2": "The energy to part the interface into two relaxed slabs, with the film still strained.", "shortest_distance_across_A": "The shortest distance between an atom of the substrate and one of the film.", "interface_dipole_eV": "How far joining raises the film's levels against the substrate's, from where a common vacuum level puts them."}, "search": ["the learned potential PET-MAD, with D3's dispersion, relaxed 32 placings, and has a work of separation of 0.23 J/m² for this one", "CrSBr ends, before relaxing and in one cell of its face, in Br, Cr at 1.8 Å, S at 2.2 Å", "ZnV₂O₆ ends, before relaxing and in one cell of its face, in O, V at 0.5 Å, O at 0.9 Å, O at 2.0 Å", "the potential has no spin, and was given Al in place of Cr", "in the search, magnetic CrSBr kept its bulk's structure throughout"], "other_endings": [], "bonding": "shortest distance across 3.23 Å (O–Br, the film's atom first); contacts within 1.17 times their covalent radii and 0.7 Å of both atoms' shortest: none", "magnetism": ["bulk CrSBr is ferromagnetic, with 3.1 µB on Cr and 3.0 µB for each formula unit, which came lowest from 7 collinear starts in VASP's r²SCAN before it was relaxed, though another nearly ties with it; longer and non-collinear orders weren't tried, and the real crystal's may differ", "in our DFT code's spheres, which differ from VASP's, its magnetic atoms nearest the interface have 2.8 µB on Cr, against 2.8 µB on Cr at the bare face; inside the slab they have 2.8 µB on Cr", "CrSBr's spin–orbit shifts are for one arbitrary direction of its spins", "with spins started as in the bulk, the joined cell has 36.0 µB, and its parts 36.0"], "moments_of_the_structures_atoms_bohr_magnetons": [-0.0, 2.78, -0.11, -0.11, 2.79, -0.0, -0.0, 2.78, -0.11, -0.11, 2.78, -0.0, -0.0, 2.79, -0.11, -0.11, 2.78, -0.0, -0.0, 2.78, -0.11, -0.11, 2.79, -0.0, -0.0, 2.78, -0.11, -0.11, 2.78, -0.0, -0.0, 2.78, -0.11, -0.11, 2.79, -0.0, 0.0, -0.0, 0.0, 0.0, 0.0, 0.0, 0.0, -0.0, 0.0, 0.0, -0.0, 0.0, 0.0, 0.0, 0.0, 0.0, -0.0, 0.0, 0.0, -0.0, 0.0, 0.0, 0.0, 0.0, 0.0, -0.0, 0.0, -0.0, 0.0, 0.0, -0.0, -0.0, -0.0, -0.0, 0.0, 0.0, 0.0, -0.0, 0.0, 0.0, 0.0, 0.0, 0.0, -0.0, 0.0, 0.0, -0.0, 0.0, 0.0, 0.0, 0.0, 0.0, -0.0, 0.0, 0.0, -0.0, 0.0, 0.0, 0.0, 0.0, 0.0, -0.0, 0.0, -0.0, 0.0, -0.0, -0.0, -0.0, 0.0, -0.0, 0.0, 0.0], "structure": {"cell_A": [[3.525, 0.0, 0.0], [0.0, 9.492, 0.0], [0.0, 0.0, 60.48]], "symbols": "Br Cr S S Cr Br Br Cr S S Cr Br Br Cr S S Cr Br Br Cr S S Cr Br Br Cr S S Cr Br Br Cr S S Cr Br O V O O Zn O O V O O V O O Zn O O V O O V O O Zn O O V O O V O O Zn O O V O O V O O Zn O O V O O V O O Zn O O V O O V O O Zn O O V O O V O O Zn O O V O", "substrate_atoms": 36, "positions_from_the_learned_potential_A": [[0.0, 2.37, 6.79], [1.76, 2.37, 8.57], [1.76, 0.0, 8.98], [0.0, 2.37, 10.18], [0.0, 0.0, 10.59], [1.76, 0.0, 12.37], [0.0, 2.37, 14.77], [1.76, 2.37, 16.55], [1.76, 0.0, 16.95], [0.0, 2.37, 18.16], [0.0, 0.0, 18.56], [1.76, 0.0, 20.34], [0.0, 2.37, 22.74], [1.76, 2.37, 24.52], [1.76, 0.0, 24.92], [0.0, 2.37, 26.13], [0.0, 0.0, 26.54], [1.76, 0.0, 28.31], [0.0, 7.12, 6.79], [1.76, 7.12, 8.57], [1.76, 4.75, 8.98], [0.0, 7.12, 10.18], [0.0, 4.75, 10.59], [1.76, 4.75, 12.37], [0.0, 7.12, 14.77], [1.76, 7.12, 16.55], [1.76, 4.75, 16.95], [0.0, 7.12, 18.16], [0.0, 4.75, 18.56], [1.76, 4.75, 20.34], [0.0, 7.12, 22.74], [1.76, 7.12, 24.52], [1.76, 4.75, 24.92], [0.0, 7.12, 26.13], [0.0, 4.75, 26.54], [1.76, 4.75, 28.31], [3.49, 1.63, 53.69], [1.73, 1.42, 53.06], [3.49, 4.62, 52.53], [1.73, 2.4, 51.71], [3.49, 3.47, 50.96], [1.73, 4.71, 50.28], [3.49, 2.45, 49.31], [3.5, 0.82, 48.87], [1.73, 0.57, 48.35], [1.73, 3.86, 47.62], [3.49, 3.6, 47.1], [3.49, 1.96, 46.69], [3.49, 4.4, 45.64], [3.49, 0.91, 45.03], [1.73, 2.16, 44.42], [1.73, 4.6, 43.38], [1.73, 2.96, 42.96], [3.49, 2.71, 42.45], [1.73, 1.25, 41.72], [3.49, 1.0, 41.21], [1.73, 4.1, 40.8], [3.49, 1.79, 39.75], [1.73, 3.06, 39.14], [3.49, 4.3, 38.53], [1.73, 2.0, 37.49], [3.49, 5.1, 37.07], [1.73, 4.85, 36.55], [3.49, 3.41, 35.81], [1.73, 3.17, 35.28], [1.73, 1.52, 34.88], [1.73, 4.02, 33.87], [3.51, 5.27, 33.18], [3.5, 1.6, 32.52], [3.5, 4.12, 31.62], [3.5, 2.55, 31.15], [1.73, 2.31, 30.54], [1.73, 6.37, 53.69], [3.49, 6.16, 53.06], [1.73, 9.36, 52.53], [3.49, 7.15, 51.71], [1.73, 8.22, 50.96], [3.49, 9.46, 50.28], [1.73, 7.2, 49.31], [1.73, 5.56, 48.87], [3.49, 5.31, 48.35], [3.49, 8.6, 47.62], [1.73, 8.35, 47.1], [1.73, 6.71, 46.69], [1.73, 9.15, 45.64], [1.73, 5.66, 45.03], [3.49, 6.9, 44.42], [3.49, 9.35, 43.38], [3.49, 7.71, 42.96], [1.73, 7.45, 42.45], [3.49, 6.0, 41.72], [1.73, 5.74, 41.21], [3.49, 8.85, 40.8], [1.73, 6.54, 39.75], [3.49, 7.8, 39.14], [1.73, 9.05, 38.53], [3.49, 6.74, 37.49], [1.73, 0.36, 37.07], [3.49, 0.1, 36.55], [1.73, 8.15, 35.81], [3.49, 7.9, 35.29], [3.49, 6.26, 34.85], [3.49, 8.75, 33.88], [1.74, 0.49, 33.23], [1.74, 6.32, 32.4], [1.74, 8.87, 31.64], [1.74, 7.33, 31.07], [3.5, 7.13, 30.44]], "relaxed_positions_A": [[0.0, 2.37, 6.79], [1.76, 2.37, 8.57], [1.76, 0.0, 8.98], [0.0, 2.37, 10.18], [0.0, 0.0, 10.59], [1.76, 0.0, 12.37], [0.0, 2.37, 14.77], [1.76, 2.37, 16.55], [1.76, 0.0, 16.95], [0.0, 2.37, 18.16], [0.0, 0.0, 18.56], [1.76, 0.0, 20.34], [0.0, 2.37, 22.74], [1.76, 2.37, 24.52], [1.76, 0.0, 24.92], [0.0, 2.37, 26.14], [0.0, -0.01, 26.53], [1.76, -0.03, 28.31], [0.0, 7.12, 6.79], [1.76, 7.12, 8.57], [1.76, 4.75, 8.98], [0.0, 7.12, 10.18], [0.0, 4.75, 10.59], [1.76, 4.75, 12.37], [0.0, 7.12, 14.77], [1.76, 7.12, 16.55], [1.76, 4.75, 16.95], [0.0, 7.12, 18.16], [0.0, 4.75, 18.56], [1.76, 4.75, 20.34], [0.0, 7.12, 22.74], [1.76, 7.12, 24.52], [1.76, 4.74, 24.93], [0.0, 7.12, 26.13], [0.0, 4.75, 26.54], [1.76, 4.77, 28.33], [3.49, 1.63, 53.68], [1.73, 1.42, 53.06], [3.49, 4.62, 52.53], [1.73, 2.4, 51.71], [3.49, 3.47, 50.96], [1.73, 4.71, 50.28], [3.49, 2.46, 49.3], [3.5, 0.82, 48.87], [1.73, 0.57, 48.34], [1.73, 3.86, 47.61], [3.49, 3.61, 47.1], [3.49, 1.96, 46.69], [3.49, 4.4, 45.64], [3.49, 0.92, 45.03], [1.73, 2.16, 44.42], [1.73, 4.6, 43.38], [1.73, 2.96, 42.96], [3.49, 2.71, 42.45], [1.73, 1.25, 41.72], [3.49, 1.0, 41.2], [1.73, 4.1, 40.79], [3.49, 1.8, 39.74], [1.73, 3.06, 39.13], [3.49, 4.3, 38.52], [1.73, 2.0, 37.48], [3.49, 5.1, 37.06], [1.73, 4.85, 36.55], [3.49, 3.42, 35.8], [1.73, 3.17, 35.28], [1.73, 1.52, 34.87], [1.73, 4.02, 33.87], [3.51, 5.26, 33.18], [3.5, 1.6, 32.52], [3.5, 4.12, 31.61], [3.5, 2.54, 31.15], [1.73, 2.31, 30.55], [1.73, 6.37, 53.68], [3.49, 6.17, 53.06], [1.73, 9.36, 52.53], [3.49, 7.15, 51.71], [1.73, 8.22, 50.96], [3.5, 9.46, 50.28], [1.73, 7.2, 49.3], [1.73, 5.56, 48.87], [3.49, 5.32, 48.34], [3.49, 8.6, 47.61], [1.73, 8.35, 47.1], [1.73, 6.71, 46.69], [1.73, 9.15, 45.64], [1.73, 5.66, 45.03], [3.49, 6.91, 44.42], [3.49, 9.35, 43.38], [3.49, 7.71, 42.96], [1.73, 7.46, 42.45], [3.49, 6.0, 41.72], [1.73, 5.75, 41.2], [3.49, 8.85, 40.79], [1.73, 6.54, 39.74], [3.49, 7.8, 39.13], [1.73, 9.05, 38.52], [3.49, 6.74, 37.48], [1.73, 0.36, 37.06], [3.49, 0.1, 36.55], [1.73, 8.15, 35.81], [3.49, 7.9, 35.29], [3.49, 6.26, 34.85], [3.49, 8.76, 33.88], [1.74, 0.49, 33.23], [1.74, 6.33, 32.41], [1.74, 8.87, 31.63], [1.74, 7.33, 31.07], [3.5, 7.12, 30.46]], "largest_force_eV_per_A": 0.062}, "notes_on_the_results": {"warnings": ["Real CrSBr is an antiferromagnet, whose ferromagnetic layers alternate in direction."]}, "run_times": ["structure search with the learned potential PET-MAD and D3 (108 atoms): 337 s on 16 vCPUs (AMD EPYC).", "r²SCAN+rVV10 potentials and edges of a bulk crystal in our DFT code, 2 runs (6 to 9 atoms): 8 to 9 s each on 16 vCPUs (AMD EPYC).", "HSE06 band edges of a bulk crystal in our DFT code, 2 runs (6 to 9 atoms): 9 to 20 s each on 16 vCPUs (AMD EPYC, Intel Xeon).", "r²SCAN+rVV10 relaxation of a slab in our DFT code, 3 runs (36 to 108 atoms): 27 to 781 s each on 16 vCPUs (Intel Xeon).", "r²SCAN+rVV10 single point of a slab in our DFT code, 3 runs (36 to 108 atoms): 20 to 312 s each on 16 vCPUs (Intel Xeon)."]}